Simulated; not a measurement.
{"material": "amorphous As₂₇Te₆₄.₂Se₈.₈", "family": "chalcogenide glasses", "design": {"Ge": 0, "As": 27, "Sb": 0, "Si": 0, "Ga": 0, "chalcogens": {"Te": 88, "Se": 12}}, "nominal_atomic_percent": {"As": 27, "Te": 64.24, "Se": 8.76}, "method": "One small cell of this glass, which a learned potential quenched from the melt. r²SCAN-D3 in the DFT code relaxed the atoms without spin, in a cell whose volume the potential had set, and HSE06 was run on the result. A gap lies between a cell's highest filled and lowest empty levels at Γ. The gap without tail states leaves about four orbitals per hundred atoms out of each band. The formation energy is from the elements' crystals, with no correction. The quench is many orders of magnitude faster than any real melt's, and the glass has no hydrogen or pores, so a deposited film may be denser or lighter. This composition may crystallise or unmix when it is really melted. In tests r²SCAN-D3 lowered the potential's resting cells by 20 to 75 meV/atom, so the potential's structures are approximate.", "check_against_measurements": "None of these values has been checked against measurements.", "atoms_in_the_cell": {"As": 22, "Se": 7, "Te": 52}, "shows_crystalline_order": false, "formation_energy_ev_per_atom": 0.106, "r2scan_gap_ev": 0.269, "r2scan_gap_without_tail_states_ev": 0.92, "hse06_gap_ev": 0.375, "hse06_gap_without_tail_states_ev": 1.228, "relaxation": {"converged": true, "steps": 28, "energy_change_ev": -2.822, "largest_force_left_ev_per_angstrom": 0.051}, "structure_from_the_learned_potential": {"cubic_cell_side_angstrom": 13.93, "positions_angstrom": {"As": [[11.47, 3.464, 7.611], [6.82, 6.49, 1.494], [4.654, 4.397, 12.559], [9.437, 3.121, 3.19], [1.552, 9.912, 5.865], [2.345, 7.054, 13.221], [6.927, 8.329, 11.286], [0.435, 7.997, 7.012], [10.851, 3.344, 10.024], [7.213, 4.08, 9.883], [9.725, 10.431, 2.94], [3.389, 0.166, 10.665], [9.041, 8.272, 4.128], [4.863, 3.368, 10.253], [5.648, 1.124, 11.047], [7.346, 0.082, 1.997], [6.824, 6.258, 8.678], [4.094, 11.704, 10.971], [11.88, 9.902, 5.768], [2.187, 13.431, 4.895], [0.902, 1.639, 5.163], [4.523, 13.841, 7.501]], "Se": [[13.054, 2.965, 10.903], [10.237, 11.534, 5.016], [5.84, 13.658, 5.484], [12.61, 0.913, 4.636], [13.685, 11.461, 6.248], [10.639, 11.547, 8.981], [1.21, 8.334, 1.012]], "Te": [[9.554, 3.098, 0.543], [8.75, 0.521, 13.734], [0.919, 7.702, 11.064], [6.753, 0.186, 8.848], [4.196, 0.839, 3.798], [3.105, 10.643, 7.908], [7.249, 11.381, 2.464], [5.896, 11.924, 12.885], [12.431, 5.395, 13.903], [3.597, 2.435, 7.366], [2.627, 6.558, 7.689], [12.953, 1.557, 0.701], [12.364, 6.567, 3.611], [3.58, 4.953, 3.377], [7.174, 10.525, 9.804], [10.895, 7.351, 8.381], [1.185, 4.717, 13.74], [12.331, 8.228, 13.724], [12.083, 13.648, 8.561], [7.5, 3.149, 6.41], [1.025, 5.304, 9.678], [0.972, 1.539, 7.843], [6.181, 4.177, 2.64], [9.51, 11.268, 13.049], [10.042, 1.254, 7.377], [12.816, 9.331, 3.331], [7.622, 9.454, 7.29], [4.741, 7.242, 9.969], [7.223, 4.967, 12.363], [12.272, 11.527, 13.462], [9.722, 8.508, 12.54], [12.441, 9.833, 9.719], [3.299, 8.567, 2.649], [6.446, 8.129, 3.617], [0.709, 6.117, 5.198], [10.691, 5.923, 10.724], [1.909, 10.938, 12.263], [5.657, 5.257, 6.554], [5.114, 9.666, 6.139], [5.615, 9.184, 13.396], [12.656, 0.619, 12.01], [1.269, 12.404, 2.652], [3.776, 11.268, 2.234], [0.6, 11.812, 9.976], [12.04, 3.351, 3.814], [2.558, 0.807, 13.071], [4.836, 2.152, 0.038], [1.97, 2.913, 2.489], [9.193, 0.565, 3.782], [11.868, 13.166, 1.796], [9.58, 5.128, 6.825], [9.412, 6.577, 2.137]]}}, "structure_relaxed_by_dft": {"cubic_cell_side_angstrom": 13.93, "positions_angstrom": {"As": [[11.42, 3.631, 7.688], [6.42, 6.508, 1.313], [4.986, 4.576, 12.41], [9.79, 3.119, 3.284], [1.637, 9.751, 6.119], [2.278, 6.988, 13.436], [7.048, 8.319, 10.951], [0.617, 7.748, 7.355], [10.656, 3.842, 10.031], [7.201, 3.83, 9.593], [9.746, 10.391, 2.978], [3.558, 0.092, 10.718], [8.85, 8.206, 3.951], [4.822, 3.348, 10.235], [5.693, 1.18, 11.165], [7.584, 0.11, 2.188], [7.009, 6.102, 8.607], [4.072, 11.636, 11.284], [12.062, 10.108, 5.962], [2.4, 13.536, 5.047], [1.283, 1.809, 5.433], [4.585, 13.73, 7.467]], "Se": [[12.685, 2.793, 10.794], [10.154, 11.422, 5.178], [5.951, 13.316, 5.52], [12.922, 1.027, 4.717], [0.004, 11.579, 6.509], [10.852, 12.144, 9.5], [1.0, 8.197, 1.104]], "Te": [[9.267, 3.042, 0.71], [8.796, 0.338, 13.734], [1.472, 7.985, 11.128], [6.734, 0.176, 8.922], [4.421, 0.669, 3.772], [3.194, 10.267, 8.179], [7.312, 11.462, 2.645], [5.881, 11.726, 13.156], [12.152, 5.397, 0.088], [3.792, 2.345, 7.248], [2.67, 6.03, 7.752], [12.65, 1.579, 0.426], [11.871, 6.866, 4.311], [3.29, 4.808, 3.313], [7.031, 10.64, 9.643], [11.167, 7.302, 7.833], [0.863, 4.753, 13.322], [12.165, 8.272, 13.863], [12.004, 13.646, 7.612], [7.322, 3.019, 6.149], [1.348, 5.264, 10.254], [1.282, 1.551, 8.166], [5.969, 4.245, 2.705], [9.284, 11.319, 12.817], [9.871, 1.499, 7.727], [12.942, 9.316, 3.633], [7.332, 9.991, 7.0], [4.913, 7.081, 9.9], [7.582, 4.718, 12.085], [12.049, 11.47, 13.352], [9.874, 8.191, 12.146], [12.5, 10.247, 9.838], [3.03, 8.607, 2.75], [6.184, 8.276, 3.298], [0.343, 5.883, 5.532], [11.513, 6.413, 10.456], [1.737, 11.193, 12.549], [6.078, 5.515, 6.198], [4.883, 8.856, 6.366], [5.801, 8.95, 13.202], [11.829, 0.592, 11.833], [1.159, 12.672, 2.856], [3.41, 11.265, 2.032], [0.826, 11.909, 9.964], [12.516, 3.138, 3.277], [2.406, 1.224, 12.785], [4.612, 2.409, 0.074], [2.021, 2.488, 2.509], [9.537, 0.566, 3.857], [11.713, 13.174, 1.679], [9.489, 5.096, 6.694], [9.004, 6.666, 1.759]]}}, "run_times": ["a learned potential's quench at 0.5 K/ps in LAMMPS, 4 melts to a run, 4 runs (400 atoms): 4,022 to 5,365 s each on 4 vCPUs (AMD EPYC, Intel Xeon).", "a learned potential's quench of 6 small cells in LAMMPS (81 atoms): 199 s on 4 vCPUs (AMD EPYC).", "r²SCAN-D3 relaxation, 6 runs (81 atoms): 356 to 1,059 s each on 16 vCPUs (AMD EPYC, Intel Xeon).", "r²SCAN-D3 single point, 6 runs (81 atoms): 9 to 55 s each on 16 vCPUs (AMD EPYC, Intel Xeon).", "HSE06 single point, 6 runs (81 atoms): 30 to 94 s each on 16 vCPUs (AMD EPYC, Intel Xeon)."]}